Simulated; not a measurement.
{"series": "Single impacts of Ne at 25 eV on monoclinic HfO₂(-111), along the normal, aimed at a point 0.1 Å from the highest atom of the first element in the host's formula", "what_changes": "the surface's ending or coverage, and with it the atoms at the aim", "about": "These values are gathered from the members' own records, and the series may have further members that aren't given here. A pair of members is compared in the methods that have both. The methods disagree on it if two put it in opposite orders, each by more than any stated margin, and it's otherwise too close to tell if one is within that margin. Signs are counted likewise. A percentage is null where the mean size is within the margin. Agreement between methods doesn't show that they're right.", "quantities": [{"quantity": "the share of its energy that the projectile takes away, in %", "methods_and_checks": ["Each value is from one trajectory of a neutral atom into a slab at rest, by Born–Oppenheimer dynamics in VASP in the functional that is named. It hasn't been checked against measurements. The periodic cells are small, which can change what leaves and the damage. Such cells were tested against much larger ones with Ar, on a learned potential. Where either cell lost an atom off its top, both lost as many in about 70%. The counts of broken bonds differed by 28% of their mean. Bonds are judged by distance."], "members": [{"member": "bare monoclinic HfO₂(-111)", "note": "In r²SCAN: The Ne is reflected, and keeps 16.27 eV (65.1% of its energy). Nothing else leaves within 137 fs. No bond is left broken or new.", "r²SCAN": 65.1}, {"member": "fluorinated monoclinic HfO₂(-111), with 18.3 F per nm²", "note": "In r²SCAN: The Ne is reflected, and keeps 4.60 eV (18.4% of its energy). Nothing else leaves within 205 fs. Once relaxed, atoms of the slab that have moved by over 1 Å: 5 F (the deepest began 0.7 Å beneath the host's top), of which 1 took a like atom's place. The furthest move is 2.63 Å. Bonds between its remaining atoms that are broken: 4 Hf–O and 4 Hf–F. New ones: 7 Hf–F and 1 Hf–O (2.10 to 2.56 Å).", "r²SCAN": 18.4}]}, {"quantity": "the projectile's greatest depth beneath the top layer of Hf atoms, in Å", "methods_and_checks": ["Each value is from one trajectory of a neutral atom into a slab at rest, by Born–Oppenheimer dynamics in VASP in the functional that is named. It hasn't been checked against measurements. That layer's height is the one above which the slab at rest has about one such atom per 30 Å²."], "members": [{"member": "bare monoclinic HfO₂(-111)", "note": "Its highest Hf, which is bonded to 6 O, lies 0.3 Å above that layer, and its highest atom of any kind 1.2 Å.", "r²SCAN": -1.56}, {"member": "fluorinated monoclinic HfO₂(-111), with 18.3 F per nm²", "note": "Its highest Hf, which is bonded to 3 O and 5 F, lies 0.3 Å above that layer, and its highest atom of any kind 2.1 Å.", "r²SCAN": -2.03}]}, {"quantity": "the greatest kinetic energy of any of the slab's atoms, in eV", "methods_and_checks": ["Each value is from one trajectory of a neutral atom into a slab at rest, by Born–Oppenheimer dynamics in VASP in the functional that is named. It hasn't been checked against measurements."], "members": [{"member": "bare monoclinic HfO₂(-111)", "r²SCAN": 7.65}, {"member": "fluorinated monoclinic HfO₂(-111), with 18.3 F per nm²", "r²SCAN": 14.5}]}, {"quantity": "the potential energy at the step with the greatest force on the projectile, in eV", "methods_and_checks": ["Single points in VASP on structures from one r²SCAN trajectory for each member, counted from the slab at rest and the projectile far away. All the methods share those structures, and what an impact leaves is partly chance, so their agreement doesn't make a jump between members a trend. No such energy has been checked against a measurement."], "members": [{"member": "bare monoclinic HfO₂(-111)", "r²SCAN": 22.28, "r²SCAN+rVV10": 22.18, "PBEsol": 21.84, "RPBE": 23.13}, {"member": "fluorinated monoclinic HfO₂(-111), with 18.3 F per nm²", "r²SCAN": 10.62, "r²SCAN+rVV10": 10.55, "PBEsol": 10.14, "RPBE": 10.92}], "agreement": {"margin": 0.2, "all methods": {"on_each_member's_sign": {"agree": 2, "disagree": 0}, "on_each_pair's_order": {"agree": 1, "disagree": 0}}, "r²SCAN+rVV10 against r²SCAN": {"on_each_member's_sign": {"agree": 2, "disagree": 0}, "on_each_pair's_order": {"agree": 1, "disagree": 0}, "mean_difference": -0.085, "mean_absolute_difference_as_percent_of_the_mean_size": 0.5, "mean_absolute_difference_in_changes_between_members_as_percent_of_their_mean_size": 0.3}, "PBEsol against r²SCAN": {"on_each_member's_sign": {"agree": 2, "disagree": 0}, "on_each_pair's_order": {"agree": 1, "disagree": 0}, "mean_difference": -0.46, "mean_absolute_difference_as_percent_of_the_mean_size": 2.8, "mean_absolute_difference_in_changes_between_members_as_percent_of_their_mean_size": 0.3}, "RPBE against r²SCAN": {"on_each_member's_sign": {"agree": 2, "disagree": 0}, "on_each_pair's_order": {"agree": 1, "disagree": 0}, "mean_difference": 0.575, "mean_absolute_difference_as_percent_of_the_mean_size": 3.5, "mean_absolute_difference_in_changes_between_members_as_percent_of_their_mean_size": 4.7}}}]}